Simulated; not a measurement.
{"formula": "Nb2SiSe4", "space_group": "P2_1/c", "property": "effective masses", "method": {"name": "r²SCAN+rVV10 without spin–orbit coupling or phonons, as the bare bands' conductivity masses, averaged over each edge's carriers at 300 K", "program": "The DFT code and BoltzTraP2 26.3.1"}, "notes": ["The layers lie in the ab plane.", "A carrier's mass is the harmonic mean over directions.", "The distance to the next band is the least at one k-point, among the states within 0.1 eV of the edge.", "Coordinates of k are in the reciprocal axes of the conventional cell."], "caution": "Some of these results are doubtful; see the notes after them.", "structure": {"cell": {"a": 5.992, "b": 7.701, "c": 13.725, "beta": 107.92}, "sites": [["Nb", "4e", 0.1473, 0.0366, 0.2497], ["Nb", "4e", 0.3527, 0.7115, 0.2501], ["Si", "4e", 0.2501, 0.126, 0.7504], ["Se", "4e", 0.0674, 0.2304, 0.8805], ["Se", "4e", 0.116, 0.7289, 0.8803], ["Se", "4e", 0.3839, 0.5225, 0.6193], ["Se", "4e", 0.4325, 0.0222, 0.6199]], "relaxed_in": "r²SCAN+rVV10", "starting_structure": "a guess, made by putting other elements into another crystal's structure, and relaxing or resizing it with learned potentials"}, "values": {"electron_mass_mₑ": 0.56, "electron_masses_by_direction_mₑ": {"along a": 0.33, "along b": 0.55, "normal to the ab plane": 1.9}, "electron_mass_within_layers_mₑ": 0.41, "electron_density_of_states_mass_mₑ": 1.0, "effective_density_of_conduction_states_at_300_K_per_cm3": 2.6e+19, "conduction_bottom_at": "near k = (0, 0.22, 0)", "distance_to_the_next_conduction_band_eV": 0.04, "hole_mass_mₑ": 0.85, "hole_masses_by_direction_mₑ": {"along b": 0.44, "at 4° from a": 1.1, "at 4° from the normal to the ab plane": 3.0}, "hole_mass_within_layers_mₑ": 0.62, "hole_density_of_states_mass_mₑ": 1.7, "effective_density_of_valence_states_at_300_K_per_cm3": 5.7e+19, "valence_top_at": "near k = (0.12, 0, 0.03)", "distance_to_the_next_valence_band_eV": 0.0}, "ground_state": {"method": "r²SCAN+rVV10", "program": "dft", "energy_above_hull_meV_per_atom": 0, "magnetic_order": "none"}, "notes_on_the_results": {"notes": ["HSE06 puts the valence top at Γ, so the holes' masses may differ from these.", "The gap of these bands, 0.23 eV, is well under HSE06's with spin–orbit coupling, 0.46, so their edges may be other states than the real ones, or have other shapes.", "The remaining notes are on the crystal's structure and ground state.", "In r²SCAN+rVV10, a gap as narrow as this crystal's is often half the real one, or less."], "on_the_method": {"known_error": "These bands' gap is far from HSE06's, which our tests don't cover, and a light band's mass can then be off by a factor of two or more."}}, "run_times": {"this_property": ["r²SCAN+rVV10 single point with band energies, 7 runs (28 atoms, 40 k-points): from 17 s (bands at 2 k-points) to 97 s (bands at 260 k-points) on 16 vCPUs (AMD EPYC), summing to 7.5 min.", "BoltzTraP2, band interpolation and Boltzmann transport (28 atoms, 6 bands, 679 irreducible k-points): 14 s on 4 vCPUs (AMD EPYC).", "Together these used 2.0 vCPU-hours."]}}